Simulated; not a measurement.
{"material": "P6₃/mmc BN(0001) on Pnma YF₃(010)", "family": "junctions of semiconductors and insulators", "design": {"substrate": "YF3", "film": "BN", "fit": 1}, "method": "One abrupt interface between two stoichiometric slabs in vacuum, at 0 K, with the film strained to the substrate. Indices are on the axes of each space group's standard setting. Each crystal was relaxed beforehand in r²SCAN+rVV10 in VASP. The learned potential PET-MAD ranked its faces and endings, and with D3 chose the arrangement, and but for magnetic metals and some other magnets set the film's thinning and inner displacements and each slab's far face, which DFT holds as they are. r²SCAN+rVV10 in our DFT code (PAW, 480 eV, dipole correction) relaxed up to 6 Å on each side of the interface, and the same atoms of each slab alone, for up to three pairs of endings. The values are those of the pair with the highest work of separation less the cost of its two cuts, which is the potential's less what the bare slabs gain in DFT. Band edges are those of the unstrained bulk crystals in HSE06, plus any spin–orbit shift from r²SCAN in VASP, lined up by the atoms' potentials in each slab's middle, and followed to the interface along any field there.", "check_against_measurements": {"summary": "The valence offsets were compared with published measurements on 103 pairs, whatever face was measured, and the conduction offsets on 40, many of them derived from measured gaps. They were 0.91 and 0.93 eV off (root mean square). Half of the valence offsets were within 0.38 eV, but 19 missed by over 1 eV, and the worst by 3.9 eV. Sorted afterwards, those with a face that is said to be made neutral by a partly filled plane, or with a warning of a field, did no better than predicting no change, and those with a gap of over 6 eV were about 1.2 eV off. The work and the dipole are unchecked. About a fifth of the library was added after this comparison: most of its magnets, ordered alloys and semimetals, every crystal of over 24 atoms, and those with Pr, Nd or a noble gas.", "properties": {"valence offset": {"bar": "missed, with a mean error in a change of 0.92 eV, against a bar of 0.35 and 1.76 for predicting no change", "least_change_taken_as_resolved": "0.95 eV"}, "conduction offset": {"bar": "missed, with a mean error in a change of 0.70 eV, against a bar of 0.35 and 1.42 for predicting no change", "least_change_taken_as_resolved": "0.95 eV"}}}, "warnings": ["Nothing tests how far the two crystals would react in time, or whether this interface could be grown. Other faces, endings or oxygen contents can give very different values."], "substrate": {"formula": "YF3", "space_group": "Pnma", "lattice_lengths_A": [6.37, 6.835, 4.34], "face": "(010)", "cells_in_the_ending": 1, "outer_planes_before_relaxing": "F₂, Y₂F₂ at 1.3 Å, F₂ at 2.6 Å", "on_the_relaxed_bare_face": "each element's outermost atom lies at a depth of 0.0 Å for F and 1.3 Å for Y", "hse06_gap_eV": 10.31, "r2scan_rvv10_gap_without_spin_orbit_coupling_eV": 8.72, "spin_orbit_coupling_included": true, "bare_ionisation_energy_eV": 10.79, "bare_electron_affinity_eV": 0.48}, "film": {"formula": "BN", "space_group": "P6_3/mmc", "lattice_lengths_A": [2.502, 2.502, 6.471], "face": "(0001)", "cells_in_the_ending": 1, "outer_planes_before_relaxing": "BN, BN at 3.2 Å", "on_the_relaxed_bare_face": "each element's outermost atom lies at a depth of 0.0 Å for B and 0.0 Å for N", "note": "The lattice lengths are the unstrained crystal's, and the bare levels the strained film's.", "hse06_gap_eV": 5.52, "r2scan_rvv10_gap_without_spin_orbit_coupling_eV": 4.72, "spin_orbit_coupling_included": false, "bare_ionisation_energy_eV": 6.75, "bare_electron_affinity_eV": 1.23}, "fit": "10 cells of BN(0001) on 2 of YF₃(010), with [1-100] along [001], in 55.3 Å² and 216 atoms; the film is strained by +1.8% and +0.1% in the plane and +0.6% along its normal", "values": {"valence_offset_eV": 3.9, "conduction_offset_eV": -0.9, "work_of_separation_J_per_m2": 0.27, "shortest_distance_across_A": 2.87, "interface_dipole_eV": -0.14, "alignment": "straddling (type I), with the lower conduction edge in BN and the higher valence edge in BN"}, "standard_errors": {}, "definitions": {"valence_offset_eV": "The film's valence edge less the substrate's.", "conduction_offset_eV": "The film's conduction edge less the substrate's.", "work_of_separation_J_per_m2": "The energy to part the interface into two relaxed slabs, with the film still strained.", "shortest_distance_across_A": "The shortest distance between an atom of the substrate and one of the film.", "interface_dipole_eV": "How far joining raises the film's levels against the substrate's, from where a common vacuum level puts them."}, "search": ["the learned potential PET-MAD, with D3's dispersion, relaxed 32 placings, and has a work of separation of 0.32 J/m² for this one", "YF₃ ends, before relaxing and in one cell of its face, in F₂, Y₂F₂ at 1.3 Å, F₂ at 2.6 Å", "BN ends, before relaxing and in one cell of its face, in BN, BN at 3.2 Å"], "other_endings": [], "bonding": "shortest distance across 2.87 Å (B–F, the film's atom first); contacts within 1.17 times their covalent radii and 0.7 Å of both atoms' shortest: none", "structure": {"cell_A": [[4.34, 0.0, 0.0], [0.0, 12.739, 0.0], [0.0, 0.0, 53.76]], "symbols": "F F Y Y F F F F F F Y Y F F F F F F Y Y F F F F F F Y Y F F F F F F Y Y F F F F F F Y Y F F F F F F Y Y F F F F F F Y Y F F F F F F Y Y F F F F F F Y Y F F F F F F Y Y F F F F F F Y Y F F F F B N B N B N B N B N B N B N B N B N B N B N B N B N B N B N B N B N B N B N B N B N B N B N B N B N B N B N B N B N B N B N B N B N B N B N B N B N B N B N B N B N B N B N B N B N B N B N B N B N B N B N B N B N B N B N B N B N B N B N B N", "substrate_atoms": 96, "positions_from_the_learned_potential_A": [[2.77, 4.19, 7.3], [3.74, 1.01, 7.3], [4.0, 5.56, 8.56], [2.51, 2.38, 8.57], [0.45, 3.32, 8.52], [1.73, 0.13, 8.52], [3.79, 1.05, 9.88], [2.72, 4.24, 9.88], [0.52, 5.33, 10.72], [1.65, 2.14, 10.72], [0.27, 0.84, 12.01], [1.89, 4.02, 12.01], [3.97, 3.05, 12.02], [2.54, 6.23, 12.02], [1.66, 2.13, 13.3], [0.51, 5.31, 13.3], [2.68, 4.24, 14.16], [3.83, 1.06, 14.16], [4.07, 5.54, 15.44], [2.44, 2.35, 15.44], [0.37, 3.32, 15.44], [1.8, 0.13, 15.44], [3.83, 1.06, 16.71], [2.68, 4.24, 16.71], [0.51, 5.31, 17.58], [1.66, 2.13, 17.58], [0.27, 0.83, 18.85], [1.9, 4.02, 18.85], [3.97, 3.05, 18.85], [2.54, 6.24, 18.85], [1.66, 2.13, 20.13], [0.51, 5.31, 20.13], [2.68, 4.24, 20.99], [3.83, 1.06, 20.99], [4.07, 5.53, 22.26], [2.44, 2.34, 22.26], [0.37, 3.32, 22.28], [1.8, 0.13, 22.28], [3.82, 1.04, 23.58], [2.69, 4.23, 23.59], [0.55, 5.31, 24.42], [1.62, 2.13, 24.42], [0.34, 0.81, 25.71], [1.83, 4.0, 25.72], [3.9, 3.06, 25.8], [2.62, 6.24, 25.79], [1.58, 2.17, 26.99], [0.6, 5.36, 27.0], [2.77, 10.56, 7.3], [3.74, 7.38, 7.3], [4.0, 11.93, 8.56], [2.51, 8.74, 8.57], [0.45, 9.69, 8.52], [1.73, 6.5, 8.52], [3.79, 7.42, 9.88], [2.72, 10.61, 9.88], [0.52, 11.7, 10.72], [1.65, 8.51, 10.72], [0.27, 7.21, 12.01], [1.89, 10.39, 12.01], [3.97, 9.42, 12.02], [2.54, 12.6, 12.02], [1.66, 8.5, 13.3], [0.51, 11.68, 13.3], [2.68, 10.61, 14.16], [3.83, 7.43, 14.16], [4.07, 11.91, 15.44], [2.44, 8.72, 15.44], [0.37, 9.69, 15.44], [1.8, 6.5, 15.44], [3.83, 7.43, 16.71], [2.68, 10.61, 16.71], [0.51, 11.68, 17.58], [1.66, 8.5, 17.58], [0.27, 7.2, 18.85], [1.9, 10.39, 18.85], [3.97, 9.42, 18.85], [2.54, 12.61, 18.85], [1.66, 8.5, 20.13], [0.51, 11.68, 20.13], [2.68, 10.61, 20.99], [3.83, 7.43, 20.99], [4.07, 11.9, 22.26], [2.44, 8.71, 22.26], [0.37, 9.69, 22.28], [1.8, 6.5, 22.28], [3.82, 7.41, 23.58], [2.69, 10.59, 23.58], [0.55, 11.68, 24.41], [1.62, 8.5, 24.41], [0.34, 7.18, 25.71], [1.83, 10.36, 25.71], [3.89, 9.43, 25.79], [2.63, 12.61, 25.79], [1.56, 8.55, 26.99], [0.61, 11.74, 26.99], [4.08, 9.3, 46.46], [3.36, 10.58, 46.46], [3.34, 10.57, 43.12], [4.05, 9.29, 43.12], [4.06, 9.31, 39.73], [3.34, 10.58, 39.73], [3.34, 10.58, 36.47], [4.06, 9.31, 36.47], [4.06, 9.3, 33.09], [3.34, 10.57, 33.09], [3.33, 10.55, 29.74], [4.05, 9.28, 29.75], [4.08, 11.85, 46.46], [3.36, 0.39, 46.46], [3.34, 0.38, 43.12], [4.05, 11.84, 43.12], [4.06, 11.86, 39.73], [3.34, 0.39, 39.73], [3.34, 0.39, 36.47], [4.06, 11.86, 36.47], [4.06, 11.85, 33.09], [3.34, 0.38, 33.09], [3.33, 0.36, 29.73], [4.05, 11.82, 29.76], [1.91, 10.58, 46.46], [1.19, 11.85, 46.46], [1.17, 11.84, 43.12], [1.88, 10.57, 43.12], [1.89, 10.58, 39.73], [1.17, 11.86, 39.73], [1.17, 11.86, 36.47], [1.89, 10.58, 36.47], [1.89, 10.57, 33.09], [1.17, 11.85, 33.09], [1.16, 11.82, 29.72], [1.88, 10.55, 29.72], [4.08, 1.66, 46.46], [3.36, 2.93, 46.46], [3.34, 2.92, 43.12], [4.05, 1.65, 43.12], [4.06, 1.66, 39.73], [3.34, 2.94, 39.73], [3.34, 2.94, 36.47], [4.06, 1.66, 36.47], [4.06, 1.66, 33.09], [3.34, 2.93, 33.09], [3.33, 2.91, 29.73], [4.05, 1.63, 29.7], [1.91, 0.39, 46.46], [1.19, 1.66, 46.46], [1.17, 1.65, 43.12], [1.88, 0.38, 43.12], [1.89, 0.39, 39.73], [1.17, 1.66, 39.73], [1.17, 1.66, 36.47], [1.89, 0.39, 36.47], [1.89, 0.38, 33.09], [1.17, 1.66, 33.09], [1.16, 1.64, 29.71], [1.88, 0.36, 29.71], [4.08, 4.21, 46.46], [3.36, 5.48, 46.46], [3.34, 5.47, 43.12], [4.05, 4.2, 43.12], [4.06, 4.21, 39.73], [3.34, 5.49, 39.73], [3.34, 5.49, 36.47], [4.06, 4.21, 36.47], [4.06, 4.2, 33.09], [3.34, 5.48, 33.1], [3.33, 5.45, 29.74], [4.05, 4.18, 29.75], [1.91, 2.93, 46.46], [1.19, 4.21, 46.46], [1.17, 4.2, 43.12], [1.88, 2.92, 43.12], [1.89, 2.94, 39.73], [1.17, 4.21, 39.73], [1.17, 4.21, 36.47], [1.89, 2.94, 36.47], [1.89, 2.93, 33.09], [1.17, 4.2, 33.09], [1.16, 4.18, 29.75], [1.88, 2.91, 29.75], [4.08, 6.76, 46.46], [3.36, 8.03, 46.46], [3.34, 8.02, 43.12], [4.05, 6.75, 43.12], [4.06, 6.76, 39.73], [3.34, 8.03, 39.73], [3.34, 8.03, 36.47], [4.06, 6.76, 36.47], [4.06, 6.75, 33.09], [3.34, 8.03, 33.09], [3.33, 8.0, 29.76], [4.05, 6.73, 29.74], [1.91, 5.48, 46.46], [1.19, 6.76, 46.46], [1.17, 6.75, 43.12], [1.88, 5.47, 43.12], [1.89, 5.49, 39.73], [1.17, 6.76, 39.73], [1.17, 6.76, 36.47], [1.89, 5.49, 36.47], [1.89, 5.48, 33.09], [1.17, 6.75, 33.09], [1.17, 6.73, 29.76], [1.88, 5.45, 29.75], [1.91, 8.03, 46.46], [1.19, 9.3, 46.46], [1.17, 9.29, 43.12], [1.88, 8.02, 43.12], [1.89, 8.03, 39.73], [1.17, 9.31, 39.73], [1.17, 9.31, 36.47], [1.89, 8.03, 36.47], [1.89, 8.03, 33.09], [1.17, 9.3, 33.09], [1.16, 9.27, 29.75], [1.88, 8.0, 29.79]], "relaxed_positions_A": [[2.77, 4.19, 7.3], [3.74, 1.01, 7.3], [4.0, 5.56, 8.56], [2.51, 2.38, 8.57], [0.45, 3.32, 8.52], [1.73, 0.13, 8.52], [3.79, 1.05, 9.88], [2.72, 4.24, 9.88], [0.52, 5.33, 10.72], [1.65, 2.14, 10.72], [0.27, 0.84, 12.01], [1.89, 4.02, 12.01], [3.97, 3.05, 12.02], [2.54, 6.23, 12.02], [1.66, 2.13, 13.3], [0.51, 5.31, 13.3], [2.68, 4.24, 14.16], [3.83, 1.06, 14.16], [4.07, 5.54, 15.44], [2.44, 2.35, 15.44], [0.37, 3.32, 15.44], [1.8, 0.13, 15.44], [3.83, 1.06, 16.71], [2.68, 4.24, 16.71], [0.51, 5.31, 17.58], [1.66, 2.13, 17.58], [0.27, 0.83, 18.85], [1.9, 4.02, 18.85], [3.97, 3.05, 18.85], [2.54, 6.24, 18.85], [1.66, 2.13, 20.13], [0.51, 5.31, 20.13], [2.68, 4.24, 20.99], [3.83, 1.06, 20.99], [4.06, 5.54, 22.27], [2.45, 2.35, 22.27], [0.37, 3.32, 22.26], [1.79, 0.14, 22.26], [3.81, 1.04, 23.57], [2.7, 4.23, 23.57], [0.56, 5.32, 24.38], [1.61, 2.13, 24.38], [0.34, 0.8, 25.7], [1.82, 3.99, 25.7], [3.89, 3.05, 25.76], [2.61, 6.23, 25.76], [1.58, 2.16, 26.94], [0.58, 5.34, 26.94], [2.77, 10.56, 7.3], [3.74, 7.38, 7.3], [4.0, 11.93, 8.56], [2.51, 8.74, 8.57], [0.45, 9.69, 8.52], [1.73, 6.5, 8.52], [3.79, 7.42, 9.88], [2.72, 10.61, 9.88], [0.52, 11.7, 10.72], [1.65, 8.51, 10.72], [0.27, 7.21, 12.01], [1.89, 10.39, 12.01], [3.97, 9.42, 12.02], [2.54, 12.6, 12.02], [1.66, 8.5, 13.3], [0.51, 11.68, 13.3], [2.68, 10.61, 14.16], [3.83, 7.43, 14.16], [4.07, 11.91, 15.44], [2.44, 8.72, 15.44], [0.37, 9.69, 15.44], [1.8, 6.5, 15.44], [3.83, 7.43, 16.71], [2.68, 10.61, 16.71], [0.51, 11.68, 17.58], [1.66, 8.5, 17.58], [0.27, 7.2, 18.85], [1.9, 10.39, 18.85], [3.97, 9.42, 18.85], [2.54, 12.61, 18.85], [1.66, 8.5, 20.13], [0.51, 11.68, 20.13], [2.68, 10.61, 20.99], [3.83, 7.43, 20.99], [4.06, 11.91, 22.27], [2.45, 8.72, 22.27], [0.37, 9.69, 22.26], [1.79, 6.51, 22.26], [3.81, 7.41, 23.57], [2.7, 10.6, 23.57], [0.56, 11.68, 24.38], [1.61, 8.5, 24.39], [0.34, 7.17, 25.71], [1.83, 10.36, 25.71], [3.89, 9.42, 25.75], [2.62, 12.6, 25.75], [1.57, 8.54, 26.95], [0.59, 11.72, 26.95], [4.05, 9.29, 46.29], [3.33, 10.57, 46.3], [3.31, 10.56, 42.95], [4.03, 9.28, 42.95], [4.04, 9.3, 39.56], [3.32, 10.57, 39.56], [3.32, 10.57, 36.31], [4.04, 9.3, 36.3], [4.07, 9.29, 33.05], [3.35, 10.57, 33.05], [3.34, 10.56, 29.76], [4.06, 9.28, 29.76], [4.05, 11.84, 46.29], [3.33, 0.37, 46.3], [3.31, 0.36, 42.95], [4.03, 11.83, 42.95], [4.04, 11.84, 39.56], [3.32, 0.38, 39.56], [3.32, 0.38, 36.31], [4.04, 11.84, 36.3], [4.07, 11.84, 33.05], [3.35, 0.38, 33.05], [3.33, 0.36, 29.76], [4.05, 11.83, 29.78], [1.88, 10.57, 46.29], [1.16, 11.84, 46.3], [1.14, 11.83, 42.95], [1.86, 10.56, 42.95], [1.87, 10.57, 39.56], [1.15, 11.84, 39.56], [1.15, 11.84, 36.31], [1.87, 10.57, 36.3], [1.9, 10.57, 33.05], [1.18, 11.84, 33.05], [1.16, 11.83, 29.75], [1.88, 10.56, 29.74], [4.05, 1.65, 46.29], [3.33, 2.92, 46.3], [3.31, 2.91, 42.95], [4.03, 1.64, 42.95], [4.04, 1.65, 39.56], [3.32, 2.93, 39.56], [3.32, 2.93, 36.31], [4.04, 1.65, 36.3], [4.07, 1.65, 33.05], [3.35, 2.92, 33.05], [3.34, 2.91, 29.77], [4.06, 1.64, 29.74], [1.88, 0.37, 46.29], [1.16, 1.65, 46.3], [1.14, 1.64, 42.95], [1.86, 0.36, 42.95], [1.87, 0.38, 39.56], [1.15, 1.65, 39.56], [1.15, 1.65, 36.31], [1.87, 0.38, 36.3], [1.89, 0.38, 33.05], [1.18, 1.65, 33.05], [1.17, 1.64, 29.76], [1.88, 0.37, 29.75], [4.05, 4.2, 46.29], [3.33, 5.47, 46.3], [3.31, 5.46, 42.95], [4.03, 4.19, 42.95], [4.04, 4.2, 39.56], [3.32, 5.48, 39.56], [3.32, 5.47, 36.31], [4.04, 4.2, 36.3], [4.07, 4.2, 33.05], [3.35, 5.47, 33.05], [3.34, 5.46, 29.78], [4.06, 4.19, 29.78], [1.88, 2.92, 46.29], [1.16, 4.2, 46.3], [1.14, 4.19, 42.95], [1.86, 2.91, 42.95], [1.87, 2.93, 39.56], [1.15, 4.2, 39.56], [1.15, 4.2, 36.31], [1.87, 2.93, 36.3], [1.9, 2.92, 33.05], [1.18, 4.2, 33.05], [1.17, 4.19, 29.79], [1.89, 2.92, 29.79], [4.05, 6.74, 46.29], [3.33, 8.02, 46.3], [3.31, 8.01, 42.95], [4.03, 6.73, 42.95], [4.04, 6.75, 39.56], [3.32, 8.02, 39.56], [3.32, 8.02, 36.31], [4.04, 6.75, 36.3], [4.07, 6.74, 33.06], [3.35, 8.02, 33.05], [3.34, 8.01, 29.78], [4.06, 6.74, 29.76], [1.88, 5.47, 46.29], [1.16, 6.74, 46.3], [1.14, 6.73, 42.95], [1.86, 5.46, 42.95], [1.87, 5.48, 39.56], [1.15, 6.75, 39.56], [1.15, 6.75, 36.31], [1.87, 5.47, 36.3], [1.9, 5.47, 33.05], [1.18, 6.75, 33.05], [1.17, 6.74, 29.79], [1.89, 5.46, 29.78], [1.88, 8.02, 46.29], [1.16, 9.29, 46.3], [1.14, 9.28, 42.95], [1.86, 8.01, 42.95], [1.87, 8.02, 39.56], [1.15, 9.3, 39.56], [1.15, 9.3, 36.31], [1.87, 8.02, 36.3], [1.9, 8.02, 33.05], [1.18, 9.29, 33.05], [1.17, 9.28, 29.76], [1.89, 8.01, 29.81]], "largest_force_eV_per_A": 0.059}, "run_times": ["structure search with the learned potential PET-MAD and D3 (216 atoms): 926 s on 16 vCPUs (AMD EPYC).", "r²SCAN+rVV10 potentials and edges of a bulk crystal in our DFT code, 2 runs (4 to 16 atoms): 3 to 5 s each on 16 vCPUs (AMD EPYC).", "HSE06 band edges of a bulk crystal in our DFT code, 2 runs (4 to 16 atoms): 4 to 9 s each on 16 vCPUs (AMD EPYC, Intel Xeon).", "r²SCAN+rVV10 relaxation of a slab in our DFT code, 3 runs (96 to 216 atoms): 87 to 411 s each on 16 vCPUs (AMD EPYC, Intel Xeon).", "r²SCAN+rVV10 single point of a slab in our DFT code, 3 runs (96 to 216 atoms): 38 to 156 s each on 16 vCPUs (AMD EPYC)."]}